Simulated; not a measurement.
{"property": "nucleation of a metal on a surface: a small cluster, flat against heaped", "metal": "Au", "atoms": 6, "substrate": "bare monoclinic HfO₂(-111)", "series": ["Au clusters on bare monoclinic HfO₂(-111), by the number of atoms", "Clusters of 6 atoms on bare monoclinic HfO₂(-111), by the metal", "Clusters of 6 Au atoms, by the substrate"], "slab": "The slab was cut from the bulk crystal, with 3 trilayers, of which the lowest is held. Its back is bare and relaxed. Its cell has 108 atoms.", "method": "Plane-wave PAW DFT, with a dipole correction, a 2×2 k-mesh and 0.03 eV of Gaussian smearing, from which the energies are extrapolated to none. r²SCAN+rVV10 (cutoff 570 eV) chose the structures. PBEsol (510 eV) and rev-vdW-DF2 (510 eV) relaxed those again wherever they give a value, with no wider search. All are on r²SCAN+rVV10's lattice. HSE06+D3(BJ) (510 eV) gives single points on r²SCAN+rVV10's structures. In the DFT code each final energy had a search for lower electronic states with collinear spins, which doesn't try every magnetic order. There is no spin–orbit, zero-point or thermal term, and no vibrations were calculated. The free atom is in each method's lowest state, which needn't be the real atom's.", "search": "The learned potentials PET-MAD-S v1.6.0 and PET-OMat-S v1.0.0 (with D3) and a third one relaxed 550 random, grown and altered starts, and any that split or came within 4.3 Å of its periodic image was dropped. r²SCAN+rVV10 at 450 eV on a 1×1 k-mesh shifted off Γ began to relax 26 of their low structures, and went on with 9, of which 5 had the full settings. A potential also chose some of the relaxations' steps, but every structure here ends on DFT's own forces (at most 0.06 eV/Å, or 0.08 in the other relaxed methods).", "definitions": "A cluster is heaped if an atom sits on top of others, or stands over 1.2 Å above one and clearly further from the slab, so an upright one counts. Any other is called flat, and can be tilted, puckered or even three-dimensional. Either may be a saddle. One under which a bond of the slab has parted counts apart, as reacted. Reactions, alloying and defects weren't searched for. But for their difference, the energies are of the lower of flat and heaped, and a positive binding is a gain.", "known_errors": "This method missed our own marks against measurements. In r²SCAN+rVV10, dimers' binding on metals had a median error of 47% (0.09 eV; always guessing the measured median gives 34%), too strong in 6 of 14, with the right sign in 10 of 11 changes over 0.1 eV. Lone atoms' binding, nearly all on metals, had a median error of 26% (0.53 eV; always guessing the measured median gives 15%), too strong in 21 of 26, with the right sign in 48 of 62 changes over 0.1 eV. Whether the flat cluster of six is the lower gave the observed wetting in 50 of 59 pairs, and wrongly said 'wets' in 9 and 'does not wet' in 0, while guessing that metals alone are wetted gets 50. No nitride, silica or passivated face was among these. A search of twice the effort from another seed, on 25 random pairs of this sort, ended over 0.1 eV lower for 8 of 129 structures and as much higher for 1 (by at most 1.2 eV, or 11% of that one's binding against free atoms). It found 6 forms that the first hadn't, and missed 3. With a denser mesh (and a metal one layer thicker) or a wider sheet, the binding per atom of 12 clusters of four against free atoms moved by at most 0.09 eV (2%). Heaped less flat moved by at most 0.11 eV (10% of its mean size), but for one case whose new search missed the lowest heap, by 2.0 eV.", "doubts": ["Some of these results are doubtful; see the notes after them."], "note": "Its flat form's atoms differ in height by 0.9 Å, so that form isn't a level layer.", "energies_eV": {"heaped less flat, for the whole cluster (positive if flat is lower)": {"r²SCAN+rVV10": -0.25, "PBEsol": -0.23, "rev-vdW-DF2": -0.26, "HSE06+D3(BJ)": -0.32}, "binding per atom, against lone adatoms": {"r²SCAN+rVV10": 1.27, "PBEsol": 1.42, "rev-vdW-DF2": 1.28, "HSE06+D3(BJ)": 1.32}, "binding of the last atom, against a lone adatom": {"r²SCAN+rVV10": 2.02, "PBEsol": 2.13, "rev-vdW-DF2": 1.98}, "energy per atom over the bulk metal": {"r²SCAN+rVV10": 1.06, "PBEsol": 1.07, "rev-vdW-DF2": 0.95}, "binding per atom, against free atoms": {"r²SCAN+rVV10": 2.76, "PBEsol": 2.67, "rev-vdW-DF2": 2.42, "HSE06+D3(BJ)": 2.5}, "binding against two clusters, of 4 and 2 atoms": {"r²SCAN+rVV10": 0.78, "PBEsol": 0.91, "rev-vdW-DF2": 0.69, "HSE06+D3(BJ)": 0.84}, "binding against two clusters, of 3 and 3 atoms": {"r²SCAN+rVV10": 2.21, "PBEsol": 2.29, "rev-vdW-DF2": 2.19}}, "agreement_on_the_sign": {"heaped less flat, for the whole cluster (positive if flat is lower)": "all 4 methods agree", "binding per atom, against lone adatoms": "all 4 methods agree"}, "reacted_over_the_lowest_intact_in_r²SCAN+rVV10_eV": -0.09, "structures_in_r²SCAN+rVV10": {"surface_cell_ang": [[11.87, 0.0], [-4.94, 11.03]], "flat": {"shape": "planar", "raised_atoms": 0, "distances_between_neighbours_ang": [2.53, 2.54, 2.6, 2.62, 2.73, 2.75, 2.77, 2.78, 3.14], "each_atom's_nearest_in_the_slab_ang": ["O 2.29", "O 2.97, Hf 3.35", "O 2.21", "Hf 2.97, O 3.01, O 3.28", "O 2.12", "O 2.92, Hf 3.00"], "heights_over_the_clean_slab's_highest_atom_but_H_ang": [1.76, 1.86, 1.11, 1.85, 1.1, 2.02], "largest_move_of_a_slab_atom_but_H_ang": 0.41, "bader_charge_e": -0.24, "atoms'_Hirshfeld_moments_muB": [0.0, 0.0, 0.0, 0.0, 0.0, 0.0], "moment_of_the_cell_muB": 0.0, "highest_filled_and_lowest_empty_level_on_the_mesh_from_the_vacuum_eV": [-5.47, -3.74], "binding_within_the_cluster_lifted_off_and_frozen_eV": 11.81, "binding_of_that_frozen_cluster_to_the_slab_eV": 4.49, "distance_to_its_periodic_image_ang": 7.0, "atoms_from_its_middle_ang": ["Au 2.28 -0.38 0.14", "Au -0.44 0.15 0.25", "Au -1.75 2.19 -0.51", "Au 0.62 -2.39 0.23", "Au -1.97 -1.71 -0.52", "Au 1.25 2.14 0.41"], "nearest_slab_atoms_ang": ["O -3.05 -3.18 -1.60", "O -2.38 4.02 -1.59", "O 3.39 0.54 -1.64", "O -3.31 -0.62 -2.72", "O -2.55 1.73 -3.17", "O 0.62 3.36 -2.17", "Hf -1.23 3.34 -3.16", "Hf 1.13 -2.53 -2.69", "O 0.69 -0.48 -2.43", "Hf 1.74 1.43 -2.47", "O -0.09 -4.17 -2.09", "Hf -1.34 -0.06 -2.97", "O -0.94 -2.09 -3.52", "Hf -4.59 -2.27 -2.57"]}, "heaped": {"shape": "three-dimensional", "raised_atoms": 1, "distances_between_neighbours_ang": [2.51, 2.53, 2.56, 2.63, 2.68, 2.73, 2.75], "each_atom's_nearest_in_the_slab_ang": ["O 2.85, Hf 2.93", "O 2.11", "Hf 3.10, O 3.29, O 3.37", "O 2.23", "O 2.07", "O 3.64"], "heights_over_the_clean_slab's_highest_atom_but_H_ang": [1.57, 1.25, 1.98, 1.05, 1.33, 2.56], "largest_move_of_a_slab_atom_but_H_ang": 0.5, "bader_charge_e": -0.3, "atoms'_Hirshfeld_moments_muB": [0.0, 0.0, 0.0, 0.0, 0.0, 0.0], "moment_of_the_cell_muB": 0.0, "highest_filled_and_lowest_empty_level_on_the_mesh_from_the_vacuum_eV": [-5.77, -3.46], "binding_within_the_cluster_lifted_off_and_frozen_eV": 10.98, "binding_of_that_frozen_cluster_to_the_slab_eV": 5.57, "distance_to_its_periodic_image_ang": 5.7, "atoms_from_its_middle_ang": ["Au -1.33 1.12 -0.06", "Au -2.11 -1.38 -0.37", "Au 0.31 -1.05 0.36", "Au -2.27 3.38 -0.57", "Au 2.71 0.07 -0.30", "Au 2.69 -2.14 0.94"], "nearest_slab_atoms_ang": ["O 2.73 1.65 -1.62", "O -3.67 -2.10 -1.60", "O -2.95 5.24 -1.61", "Hf -1.81 4.49 -3.15", "O 0.16 0.67 -2.45", "O -3.14 2.89 -3.26", "O -0.65 -3.05 -2.17", "O 2.54 -0.81 -3.06", "Hf -1.91 1.10 -2.93", "O 0.06 4.47 -2.16", "Hf 0.55 -1.39 -2.71", "Hf -2.48 -2.87 -3.13", "Hf 3.80 0.81 -3.17", "O -1.51 -0.92 -3.50", "O -3.84 0.56 -2.54"]}, "reacted": {"shape": "planar", "distances_between_neighbours_ang": [2.51, 2.53, 2.59, 2.69, 2.7, 2.73, 2.73, 2.83, 3.23], "each_atom's_nearest_in_the_slab_ang": ["O 2.14", "Hf 3.09, O 3.26, O 3.27, O 3.47", "O 2.12", "O 2.93, Hf 3.09", "O 2.22", "O 2.87, Hf 3.26"], "heights_over_the_clean_slab's_highest_atom_but_H_ang": [1.1, 1.71, 1.1, 2.08, 1.46, 1.79], "slab_bonds_parted": {"Hf–O": 1}, "largest_move_of_a_slab_atom_but_H_ang": 1.13, "bader_charge_e": -0.23, "atoms'_Hirshfeld_moments_muB": [0.0, 0.0, 0.0, 0.0, 0.0, 0.0], "moment_of_the_cell_muB": 0.0, "highest_filled_and_lowest_empty_level_on_the_mesh_from_the_vacuum_eV": [-5.64, -3.79], "distance_to_its_periodic_image_ang": 6.2, "atoms_from_its_middle_ang": ["Au -0.12 -2.84 -0.44", "Au -1.43 -0.55 0.17", "Au -2.90 1.39 -0.44", "Au 2.87 1.18 0.54", "Au 0.30 1.67 -0.08", "Au 1.29 -0.85 0.25"], "nearest_slab_atoms_ang": ["O -3.71 3.02 -1.52", "O -1.21 -4.31 -1.53", "O -0.58 3.12 -1.51", "Hf -2.61 -0.19 -2.66", "O 2.50 -1.57 -2.25", "O -1.49 -1.85 -2.82", "O 2.37 2.29 -2.13", "Hf 0.50 -1.17 -2.90", "Hf 0.50 2.28 -3.05", "Hf 3.53 0.38 -2.37", "O -0.69 0.59 -2.81", "O 0.89 -3.14 -3.51", "O 1.73 -5.07 -2.03", "O -4.53 0.66 -3.32"]}}, "states_in_HSE06+D3(BJ)": {"flat": {"moment_of_the_cell_muB": 0.0, "highest_filled_and_lowest_empty_level_on_the_mesh_from_the_vacuum_eV": [-5.65, -3.36]}, "heaped": {"moment_of_the_cell_muB": 0.0, "highest_filled_and_lowest_empty_level_on_the_mesh_from_the_vacuum_eV": [-5.9, -3.09]}, "clean slab": {"band_edges_from_the_vacuum_on_a_2x2_mesh_through_Gamma_eV": [-7.52, -1.91]}, "D3's_part_of_heaped_less_flat_which_can_jump_with_coordination_eV": 0.03}, "lone_adatom": {"binding_against_the_free_atom_eV": {"r²SCAN+rVV10": 1.49, "PBEsol": 1.25, "rev-vdW-DF2": 1.14, "HSE06+D3(BJ)": 1.18}, "in_r²SCAN+rVV10": {"each_atom's_nearest_in_the_slab_ang": ["O 2.19"], "heights_over_the_clean_slab's_highest_atom_but_H_ang": [1.06], "largest_move_of_a_slab_atom_but_H_ang": 0.38, "bader_charge_e": -0.11, "atoms'_Hirshfeld_moments_muB": [0.7], "moment_of_the_cell_muB": 1.0, "highest_filled_and_lowest_empty_level_on_the_mesh_from_the_vacuum_eV": [-5.52, -4.09]}}, "free_atom's_unpaired_electrons": {"r²SCAN+rVV10": 1.0, "PBEsol": 1.0, "rev-vdW-DF2": 1.0, "HSE06+D3(BJ)": 1.0}, "bulk_metal_cohesive_energy_eV": {"r²SCAN+rVV10": 3.82, "PBEsol": 3.73, "rev-vdW-DF2": 3.37}, "clean_slab_in_r²SCAN+rVV10": {"band_edges_from_the_vacuum_on_a_2x2_mesh_through_Gamma_eV": [-6.84, -2.35]}, "other_runs": "Those of the lone adatom, the clean slab and the other references are in this pair's record of two atoms, and each smaller cluster's in its own.", "notes_on_the_results": {"doubts": ["With 5 and 6 Au a reacted structure lies lower in r²SCAN+rVV10, so the intact ones that the energies use are only metastable."]}, "run_times": ["relaxations with a learned potential, and not DFT, 5 runs (114 atoms): 1 to 37 s each on one shared H100.", "search for a cluster's structures on the learned potential PET-MAD-S v1.6.0 (114 atoms): 1,189 s on 8 vCPUs (AMD EPYC).", "search for a cluster's structures on the learned potential PET-OMat-S v1.0.0 (114 atoms): 820 s on 8 vCPUs (AMD EPYC).", "r²SCAN+rVV10 points of a first look at a cluster, in the DFT code, 11 runs (114 atoms): 163 to 328 s each on 8 vCPUs (AMD EPYC).", "r²SCAN+rVV10 points of a first look at a cluster (first steps chosen on PET-MAD-S v1.6.0, corrected to them), in the DFT code, 9 runs (114 atoms): 170 to 323 s each on 8 vCPUs (AMD EPYC).", "r²SCAN+rVV10 points of a first look at a cluster (first steps chosen on PET-OMat-S v1.0.0, corrected to them), in the DFT code, 6 runs (114 atoms): 173 to 315 s each on 8 vCPUs (AMD EPYC).", "r²SCAN+rVV10 points that relax a cluster (first steps chosen on PET-OMat-S v1.0.0, corrected to them), in the DFT code, 3 runs (114 atoms): 66 to 131 s each on 8 vCPUs (AMD EPYC, Intel Xeon).", "r²SCAN+rVV10 points that relax a cluster, in the DFT code, 5 runs (114 atoms): 179 to 233 s each on 8 vCPUs (AMD EPYC).", "r²SCAN+rVV10 points that relax a cluster (first steps chosen on PET-MAD-S v1.6.0, corrected to them), in the DFT code (114 atoms): 72 s on 8 vCPUs (AMD EPYC).", "r²SCAN+rVV10 points that relax a cluster, with the search for lower states (first steps chosen on PET-OMat-S v1.0.0, corrected to them), in the DFT code, 2 runs (114 atoms): 476 to 583 s each on 16 vCPUs (AMD EPYC).", "r²SCAN+rVV10 points that relax a cluster, with the search for lower states, in the DFT code, 3 runs (114 atoms): 547 to 584 s each on 16 vCPUs (AMD EPYC).", "PBEsol points that relax a cluster, with the search for lower states (first steps chosen on PET-OMat-S v1.0.0, corrected to them), in the DFT code, 2 runs (114 atoms): 289 to 363 s each on 16 vCPUs (AMD EPYC).", "rev-vdW-DF2 points that relax a cluster, with the search for lower states (first steps chosen on PET-OMat-S v1.0.0, corrected to them), in the DFT code, 2 runs (114 atoms): 253 to 291 s each on 16 vCPUs (AMD EPYC).", "HSE06+D3(BJ) single point of a cluster on its slab, with the search for lower states, in the DFT code, 2 runs (114 atoms): 92 to 98 s each on one H200.", "r²SCAN+rVV10 single points of a cluster lifted off its slab, with the search for lower states, in the DFT code, 2 runs (6 atoms): 50 to 149 s each on 8 vCPUs (AMD EPYC)."]}